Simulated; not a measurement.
{"series": "The ideal strength of rock-salt crystals in shear on (0 0 1) along [1 1 0]", "what_changes": "the crystal", "about": "These values are gathered from the members' own records, and the series may have further members that aren't given here. A pair of members is compared in the methods that have both. The methods disagree on it if two put it in opposite orders, each by more than any stated margin, and it's otherwise too close to tell if one is within that margin. Signs are counted likewise. A percentage is null where the mean size is within the margin. Agreement between methods doesn't show that they're right.", "quantities": [{"quantity": "the peak stress, in GPa", "methods_and_checks": [{"for": ["rock-salt LiF", "rock-salt NaCl", "rock-salt MgO", "rock-salt CaO", "rock-salt ScN"], "about": "The ideal strength is the first peak of the true stress against the engineering strain, along a path that keeps the cell's periodicity and the symmetry that the load leaves. It is an upper bound for a crystal with no defects, and real ones usually fail far below it. Each functional followed its own path in VASP 6.6.1 (a patched build), but any value of HSE06's is an estimate from a single point. On the cases calculated so far, the main method missed its check against published measurements, most of them taken from abstracts or at second hand: a crystal's lowest limit in shear differed from the stress at an indenter's first pop-in by 38% (1.9 GPa) at the median of 22 crystals, and was the higher in 12, and the order was right in 83% of the pairs whose measurements differ by over 30%."}, {"for": ["rock-salt TiN", "rock-salt VC", "rock-salt VN", "rock-salt ZrC", "rock-salt ZrN", "rock-salt NbC", "rock-salt NbN", "rock-salt HfC", "rock-salt HfN", "rock-salt TaC", "rock-salt TaN"], "about": "The ideal strength is the first peak of the true stress against the engineering strain, along a path that keeps the cell's periodicity and the symmetry that the load leaves. It is an upper bound for a crystal with no defects, and real ones usually fail far below it. Each functional followed its own path in VASP 6.6.1 (a patched build). On the cases calculated so far, the main method missed its check against published measurements, most of them taken from abstracts or at second hand: a crystal's lowest limit in shear differed from the stress at an indenter's first pop-in by 38% (1.9 GPa) at the median of 22 crystals, and was the higher in 12, and the order was right in 83% of the pairs whose measurements differ by over 30%."}], "members": [{"member": "rock-salt LiF", "r2SCAN": 10.6, "PBEsol": 9.43, "RPBE": 7.12, "HSE06": 9.65}, {"member": "rock-salt NaCl", "r2SCAN": 2.76, "PBEsol": 2.32, "RPBE": 2.18, "HSE06": 2.59}, {"member": "rock-salt MgO", "r2SCAN": 25.6, "PBEsol": 23.2, "RPBE": 20.5, "HSE06": 25.0}, {"member": "rock-salt CaO", "r2SCAN": 13.6, "PBEsol": 13.2, "RPBE": 12.1, "HSE06": 13.8}, {"member": "rock-salt ScN", "note": "In r²SCAN the path becomes unstable at about 18.6% strain and 27.2 GPa, which is 91% of its highest stress, by a soft phonon at Γ. Beyond that the crystal would leave this path. It may fail there, or turn into a less symmetric form that carries more, which wasn't followed.", "r2SCAN": 29.9, "PBEsol": 28.9, "RPBE": 26.1, "HSE06": 30.6}, {"member": "rock-salt TiN", "r2SCAN": 36.4, "PBEsol": 36.3, "RPBE": 31.9}, {"member": "rock-salt VC", "note": "In r²SCAN the path becomes unstable at about 17.5% strain and 31.4 GPa, which is 91% of its highest stress, by a soft phonon at q = (0.5, 0, 0.5). Beyond that the crystal would leave this path. It may fail there, or turn into a less symmetric form that carries more, which wasn't followed.", "r2SCAN": 34.6, "PBEsol": 33.2, "RPBE": 30.6}, {"member": "rock-salt VN", "note": "In r²SCAN this structure is unstable, or nearly so, even with no load: its lowest phonon is 8.68i THz at q = (1, 0, 0), and its stiffness's least eigenvalue 149 GPa. So the values are those of a crystal that may distort only as far as its cell and symmetry allow. At the highest stress, r²SCAN has a state with moments of up to 0.67 μB that is 10.7 meV an atom lower. On the same structure its stress is about 28.9 GPa, against 34.1 without spin.", "r2SCAN": 34.1, "PBEsol": 34.3, "RPBE": 29.5}, {"member": "rock-salt ZrC", "r2SCAN": 28.6, "PBEsol": 27.5, "RPBE": 25.9}, {"member": "rock-salt ZrN", "r2SCAN": 29.6, "PBEsol": 30.1, "RPBE": 26.8}, {"member": "rock-salt NbC", "note": "In r²SCAN the path becomes unstable at about 18.6% strain and 29.7 GPa, which is 88% of its highest stress, by a soft phonon at q = (0.5, 0, 0.5). Beyond that the crystal would leave this path. It may fail there, or turn into a less symmetric form that carries more, which wasn't followed.", "r2SCAN": 33.8, "PBEsol": 33.3, "RPBE": 30.9}, {"member": "rock-salt NbN", "note": "In r²SCAN this structure is unstable, or nearly so, even with no load: its lowest phonon is 10.63i THz at q = (1, 0, 0), and its stiffness's least eigenvalue 65 GPa. So the values are those of a crystal that may distort only as far as its cell and symmetry allow. The peak is far out, so a distortion that the path forbids may well set in much earlier.", "r2SCAN": 29.3, "PBEsol": 30.0, "RPBE": 26.6}, {"member": "rock-salt HfC", "r2SCAN": 32.5, "PBEsol": 30.7, "RPBE": 28.9}, {"member": "rock-salt HfN", "r2SCAN": 30.8, "PBEsol": 31.1, "RPBE": 26.7}, {"member": "rock-salt TaC", "note": "In r²SCAN the path becomes unstable at about 19.3% strain and 33.0 GPa, which is 89% of its highest stress, by a soft phonon at q = (0.5, 0, 0.5). Beyond that the crystal would leave this path. It may fail there, or turn into a less symmetric form that carries more, which wasn't followed.", "r2SCAN": 37.1, "PBEsol": 36.6, "RPBE": 33.8}, {"member": "rock-salt TaN", "note": "In r²SCAN this structure is unstable, or nearly so, even with no load: its lowest phonon is 9.84i THz at q = (1, 0, 0), and its stiffness's least eigenvalue 45 GPa. So the values are those of a crystal that may distort only as far as its cell and symmetry allow. The peak is far out, so a distortion that the path forbids may well set in much earlier.", "r2SCAN": 26.7, "PBEsol": 28.3, "RPBE": 23.1}], "agreement": {"margin": 0.2, "all methods": {"on_each_member's_sign": {"agree": 16, "disagree": 0}, "on_each_pair's_order": {"agree": 109, "disagree": 7, "too_close_to_tell": 4}}, "PBEsol against r2SCAN": {"on_each_member's_sign": {"agree": 16, "disagree": 0}, "on_each_pair's_order": {"agree": 113, "disagree": 5, "too_close_to_tell": 2}, "mean_difference": -0.469, "mean_absolute_difference_as_percent_of_the_mean_size": 3.2, "mean_absolute_difference_in_changes_between_members_as_percent_of_their_mean_size": 11.4}, "RPBE against r2SCAN": {"on_each_member's_sign": {"agree": 16, "disagree": 0}, "on_each_pair's_order": {"agree": 112, "disagree": 4, "too_close_to_tell": 4}, "mean_difference": -3.33, "mean_absolute_difference_as_percent_of_the_mean_size": 12.2, "mean_absolute_difference_in_changes_between_members_as_percent_of_their_mean_size": 12.5}, "HSE06 against r2SCAN": {"on_each_member's_sign": {"agree": 5, "disagree": 0}, "on_each_pair's_order": {"agree": 10, "disagree": 0}, "mean_difference": -0.164, "mean_absolute_difference_as_percent_of_the_mean_size": 3.2, "mean_absolute_difference_in_changes_between_members_as_percent_of_their_mean_size": 5.9}}}, {"quantity": "the strain at the peak, in per cent", "methods_and_checks": [{"for": ["rock-salt LiF", "rock-salt NaCl", "rock-salt MgO", "rock-salt CaO", "rock-salt ScN"], "about": "The ideal strength is the first peak of the true stress against the engineering strain, along a path that keeps the cell's periodicity and the symmetry that the load leaves. It is an upper bound for a crystal with no defects, and real ones usually fail far below it. Each functional followed its own path in VASP 6.6.1 (a patched build), but any value of HSE06's is an estimate from a single point. On the cases calculated so far, the main method missed its check against published measurements, most of them taken from abstracts or at second hand: a crystal's lowest limit in shear differed from the stress at an indenter's first pop-in by 38% (1.9 GPa) at the median of 22 crystals, and was the higher in 12, and the order was right in 83% of the pairs whose measurements differ by over 30%."}, {"for": ["rock-salt TiN", "rock-salt VC", "rock-salt VN", "rock-salt ZrC", "rock-salt ZrN", "rock-salt NbC", "rock-salt NbN", "rock-salt HfC", "rock-salt HfN", "rock-salt TaC", "rock-salt TaN"], "about": "The ideal strength is the first peak of the true stress against the engineering strain, along a path that keeps the cell's periodicity and the symmetry that the load leaves. It is an upper bound for a crystal with no defects, and real ones usually fail far below it. Each functional followed its own path in VASP 6.6.1 (a patched build). On the cases calculated so far, the main method missed its check against published measurements, most of them taken from abstracts or at second hand: a crystal's lowest limit in shear differed from the stress at an indenter's first pop-in by 38% (1.9 GPa) at the median of 22 crystals, and was the higher in 12, and the order was right in 83% of the pairs whose measurements differ by over 30%."}], "members": [{"member": "rock-salt LiF", "r2SCAN": 23.3, "PBEsol": 22.6, "RPBE": 17.5}, {"member": "rock-salt NaCl", "r2SCAN": 31.5, "PBEsol": 31.5, "RPBE": 28.0}, {"member": "rock-salt MgO", "r2SCAN": 24.5, "PBEsol": 24.5, "RPBE": 21.0}, {"member": "rock-salt CaO", "r2SCAN": 28.0, "PBEsol": 28.0, "RPBE": 24.5}, {"member": "rock-salt ScN", "note": "In r²SCAN the path becomes unstable at about 18.6% strain and 27.2 GPa, which is 91% of its highest stress, by a soft phonon at Γ. Beyond that the crystal would leave this path. It may fail there, or turn into a less symmetric form that carries more, which wasn't followed.", "r2SCAN": 24.5, "PBEsol": 24.5, "RPBE": 24.5}, {"member": "rock-salt TiN", "r2SCAN": 28.0, "PBEsol": 28.0, "RPBE": 28.0}, {"member": "rock-salt VC", "note": "In r²SCAN the path becomes unstable at about 17.5% strain and 31.4 GPa, which is 91% of its highest stress, by a soft phonon at q = (0.5, 0, 0.5). Beyond that the crystal would leave this path. It may fail there, or turn into a less symmetric form that carries more, which wasn't followed.", "r2SCAN": 24.5, "PBEsol": 24.5, "RPBE": 24.5}, {"member": "rock-salt VN", "note": "In r²SCAN this structure is unstable, or nearly so, even with no load: its lowest phonon is 8.68i THz at q = (1, 0, 0), and its stiffness's least eigenvalue 149 GPa. So the values are those of a crystal that may distort only as far as its cell and symmetry allow. At the highest stress, r²SCAN has a state with moments of up to 0.67 μB that is 10.7 meV an atom lower. On the same structure its stress is about 28.9 GPa, against 34.1 without spin.", "r2SCAN": 38.5, "PBEsol": 38.5, "RPBE": 36.4}, {"member": "rock-salt ZrC", "r2SCAN": 24.5, "PBEsol": 28.0, "RPBE": 24.5}, {"member": "rock-salt ZrN", "r2SCAN": 28.0, "PBEsol": 31.5, "RPBE": 28.0}, {"member": "rock-salt NbC", "note": "In r²SCAN the path becomes unstable at about 18.6% strain and 29.7 GPa, which is 88% of its highest stress, by a soft phonon at q = (0.5, 0, 0.5). Beyond that the crystal would leave this path. It may fail there, or turn into a less symmetric form that carries more, which wasn't followed.", "r2SCAN": 24.5, "PBEsol": 26.0, "RPBE": 24.5}, {"member": "rock-salt NbN", "note": "In r²SCAN this structure is unstable, or nearly so, even with no load: its lowest phonon is 10.63i THz at q = (1, 0, 0), and its stiffness's least eigenvalue 65 GPa. So the values are those of a crystal that may distort only as far as its cell and symmetry allow. The peak is far out, so a distortion that the path forbids may well set in much earlier.", "r2SCAN": 43.7, "PBEsol": 42.0, "RPBE": 42.0}, {"member": "rock-salt HfC", "r2SCAN": 24.5, "PBEsol": 28.0, "RPBE": 24.5}, {"member": "rock-salt HfN", "r2SCAN": 28.0, "PBEsol": 29.8, "RPBE": 28.0}, {"member": "rock-salt TaC", "note": "In r²SCAN the path becomes unstable at about 19.3% strain and 33.0 GPa, which is 89% of its highest stress, by a soft phonon at q = (0.5, 0, 0.5). Beyond that the crystal would leave this path. It may fail there, or turn into a less symmetric form that carries more, which wasn't followed.", "r2SCAN": 25.7, "PBEsol": 26.6, "RPBE": 25.7}, {"member": "rock-salt TaN", "note": "In r²SCAN this structure is unstable, or nearly so, even with no load: its lowest phonon is 9.84i THz at q = (1, 0, 0), and its stiffness's least eigenvalue 45 GPa. So the values are those of a crystal that may distort only as far as its cell and symmetry allow. The peak is far out, so a distortion that the path forbids may well set in much earlier.", "r2SCAN": 42.0, "PBEsol": 42.0, "RPBE": 38.5}], "agreement": {"margin": 2.0, "all methods": {"on_each_member's_sign": {"agree": 16, "disagree": 0}, "on_each_pair's_order": {"agree": 71, "disagree": 0, "too_close_to_tell": 49}}, "PBEsol against r2SCAN": {"on_each_member's_sign": {"agree": 16, "disagree": 0}, "on_each_pair's_order": {"agree": 74, "disagree": 0, "too_close_to_tell": 46}, "mean_difference": 0.769, "mean_absolute_difference_as_percent_of_the_mean_size": 3.7, "mean_absolute_difference_in_changes_between_members_as_percent_of_their_mean_size": 25.1}, "RPBE against r2SCAN": {"on_each_member's_sign": {"agree": 16, "disagree": 0}, "on_each_pair's_order": {"agree": 77, "disagree": 0, "too_close_to_tell": 43}, "mean_difference": -1.48, "mean_absolute_difference_as_percent_of_the_mean_size": 5.1, "mean_absolute_difference_in_changes_between_members_as_percent_of_their_mean_size": 30.1}}}]}